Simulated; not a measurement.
{"formula": "AcCrO4F", "space_group": "C2/m", "property": "effective masses", "method": {"name": "r²SCAN without spin–orbit coupling or phonons, as the bare bands' conductivity masses, averaged over each edge's carriers at 300 K", "program": "The DFT code and BoltzTraP2 26.3.1"}, "notes": ["A carrier's mass is the harmonic mean over directions.", "The distance to the next band is the least at one k-point, among the states within 0.1 eV of the edge.", "Coordinates of k are in the reciprocal axes of the conventional cell.", "The remaining notes are on the crystal's structure and ground state.", "In a chromate or an alkali metal's vanadate, the gap in r²SCAN can be too wide, as four were by 15 to 23% in our tests."], "caution": "Some of these results are doubtful; see the notes after them.", "structure": {"cell": {"a": 9.897, "b": 7.736, "c": 7.022, "beta": 105.09}, "sites": [["Ac", "4i", 0.2089, 0, 0.1254], ["Cr", "4i", 0.3528, 0, 0.7331], ["O", "4i", 0.2644, 0, 0.5043], ["O", "4i", 0.4817, 0, 0.2522], ["O", "8j", 0.189, 0.3308, 0.1474], ["F", "4i", 0.0226, 0, 0.8231]], "relaxed_in": "r²SCAN", "starting_structure": "a guess, made by putting other elements into a known structure and scaling its cell"}, "values": {"electron_mass_mₑ": 2.7, "electron_masses_by_direction_mₑ": {"at 4° from [10−1]": 2.6, "along b": 2.8, "at 16° from [101]": 2.8}, "electron_density_of_states_mass_mₑ": 2.5, "effective_density_of_conduction_states_at_300_K_per_cm3": 1e+20, "conduction_bottom_at": "zone-boundary point k = (0, 0, 0.5)", "distance_to_the_next_conduction_band_eV": 0.09, "hole_mass_mₑ": 7.5, "hole_masses_by_direction_mₑ": {"at 7° from c": 3.5, "at 7° from the normal to the bc plane": 12, "along b": 37}, "hole_density_of_states_mass_mₑ": 7.8, "effective_density_of_valence_states_at_300_K_per_cm3": 5.5e+20, "valence_top_at": "Γ", "distance_to_the_next_valence_band_eV": 0.14}, "ground_state": {"method": "r²SCAN", "program": "dft", "energy_above_hull_meV_per_atom": 16, "magnetic_order": "none"}, "notes_on_the_results": {"on_the_method": {"known_error": "We have no test on bands as narrow as its holes', whose masses depend strongly on the functional, and whose real carriers often hop as small polarons, while in our tests the electrons' masses of 12 semiconductors were 8% off HSE06's."}}, "run_times": {"this_property": ["r²SCAN single point with band energies, 4 runs (14 atoms, 45 k-points): from 13 s to 53 s (both of those: bands at 320 k-points) on 16 vCPUs, summing to 2.0 min.", "BoltzTraP2, band interpolation and Boltzmann transport (14 atoms, 9 bands, 322 irreducible k-points): 4 s on 4 vCPUs (AMD EPYC).", "Together these used 32 vCPU-minutes."]}}